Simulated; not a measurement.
{"title": "H dissolved in NiSi₂, between its sites and at its vacancies", "series": ["H in silicides, at vacancies", "H in silicides, between the sites", "Light impurities in NiSi₂, at Ni vacancies", "Light impurities in NiSi₂, at Si vacancies", "Light impurities in NiSi₂, between the sites"], "method": "Plane-wave PAW DFT in VASP 6.6.1, in a neutral periodic cell of the ideal crystal, of fixed size, with no spin–orbit coupling. The supercells have no spin, though PBEsol tested the guest's main structures for a moment. The learned potentials PET-MAD-S 1.6 and PET-OMat-S 1.0 proposed structures and shaped the optimiser's steps, and give none of the values. r²SCAN relaxed them with quicker settings: a coarse 2×2×2 k-mesh, a smearing of 0.2 eV, a cutoff of 400 eV, and softer PAW datasets, some with fewer semicore shells. Those also gave the guest's force constants, by central differences with the host held still. Its final energies are single points at 500 eV, with the recommended or harder datasets, on a 4×4×4 mesh in the coarse mesh's density (Harris's energy), extrapolated from a smearing of 0.1 eV to none. For those each structure was given any symmetry that it had within 0.1 Å, and stretched to those datasets' lattice, which was relaxed at 800 eV. r²SCAN+rVV10, PBEsol and RPBE gave single points at those structures on the coarse mesh, stretched to each one's own lattice (for r²SCAN+rVV10 only to first order, by the pressure), and take r²SCAN's correction for the mesh and its force constants. Each relaxed its own gases and elements.", "search": "Each potential relaxed the guest from starts all over the crystal and within 2.8 Å of each vacancy, and shook the lowest forms. Forms with a neighbour of another element in the vacancy, and the guest at that neighbour's site, were also sought. r²SCAN screened the unlike low ones by single points, and relaxed the likeliest. A lower form can be missed, and the guest meets no other defect or guest. Twenty random cases were searched again, harder and from another seed but with the same potentials. They gave no lower interstitial, and one trap that was 0.04 eV lower. ", "definitions": "A solution energy is that of putting one guest atom in the crystal, in the lowest form found, and is positive where that costs energy. It's static unless it has the zero-point energies, of the guest and the gas alone. At a vacancy the guest may take the empty site or lie beside it, and the removed atom joins its own pure element (face-centred cubic Ni; diamond-cubic Si), so those energies are lower in a crystal that is poor in that element, and the sites are not for one equilibrium. A binding energy is that gained when an interstitial guest meets a vacancy that is already there. A solubility is the guests per host atom in equilibrium with 1 bar of each named gas, for an ideal gas and guests that don't meet. Above about −2 it only says how far the guest's activity must fall for the solution to be dilute, and any compound that the guest forms with the host would cap it. Values at a temperature count the guest's own harmonic vibrations and its equivalent places, but not the host's vibrations, expansion, melting or changes of phase, which can be worth a decade or two. A relaxation volume is the defect's swelling of the crystal at a fixed shape: the rise in the cell's pressure times its volume, over the bulk modulus for an even scaling of the perfect crystal. A free crystal's can differ much where the crystal is anisotropic or its atoms shift under pressure, and a small one even in sign. The strain energy is roughly what the even swelling would release, and hasn't been taken off.", "known_errors": "We found no sound measurement for this sort of guest and host, so these values are unchecked. In tests, a still finer mesh moved solution and binding energies by up to 0.07 eV (6%) in eight cases, harder datasets at 600 eV by up to 0.04 eV (1%) in six, and a self-consistent density moved five solution energies by up to 0.03 eV (1%). Seventeen metals' vacancies were within 3% of a second program's. The fine mesh's own correction can be 0.6 eV (20 to 60%), so the other methods, which borrow it, aren't wholly independent. The cell's size wasn't tested. Relaxation volumes come from the coarse mesh, and were up to 12% off for five interstitials, and probably about 20% for copper's vacancy, though one doubtful test gave 50%.", "host": {"name": "NiSi₂", "structure": "fluorite", "space_group": "Fm-3m (225)", "r²SCAN lattice constants, Å": [5.385, 5.385, 5.385], "r²SCAN bulk modulus, under a uniform stretch with no relaxation, GPa": 159, "supercell": "192 sites, about 15 Å or more from their images", "formation energy, eV per atom": {"r²SCAN": -0.35, "r²SCAN+rVV10": -0.36, "PBEsol": -0.45, "RPBE": -0.31}, "r²SCAN mean Bader charges, e": {"Ni": -1.01, "Si": 0.51}}, "forms": {"as an interstitial": {"solution energy, eV": {"from H₂ gas": {"static": {"r²SCAN": 1.73, "r²SCAN+rVV10": 1.66, "PBEsol": 1.27, "RPBE": 1.66}, "with zero-point energies": {"r²SCAN": 1.73, "r²SCAN+rVV10": 1.66, "PBEsol": 1.28, "RPBE": 1.67}}}, "log₁₀ of the solubility in this form": {"under H₂": {"100 °C": {"r²SCAN": -26.6, "r²SCAN+rVV10": -25.7, "PBEsol": -20.5, "RPBE": -25.4}, "400 °C": {"r²SCAN": -16.2, "r²SCAN+rVV10": -15.8, "PBEsol": -13.0, "RPBE": -15.1}, "800 °C": {"r²SCAN": -11.1, "r²SCAN+rVV10": -10.9, "PBEsol": -9.2, "RPBE": -10.3}}}, "r²SCAN's lowest form": {"form": "The guest lies 2.33 Å from the nearest site, which is one of Si.", "guest's nearest atoms' distances, Å": {"Si": [2.28, 2.28, 2.28, 2.28, 2.28, 2.28, 2.28, 2.28], "Ni": [2.74, 2.74, 2.74, 2.74, 2.74, 2.74]}, "guest's Bader charge, e": -0.45, "guest's Bader volume, Å³": 4.7, "quanta of the guest's vibrations, meV": [93, 93, 93], "relaxation volume, Å³": -0.3, "strain energy of the fixed cell, eV": 0.0, "atoms around the guest (x y z from it, Å)": "Si -1.31 -1.31 -1.31; Si -1.31 1.31 1.31; Si 1.31 -1.31 1.31; Si 1.31 1.31 1.31; Si 1.31 -1.31 -1.31; Si -1.31 1.31 -1.31; Si 1.31 1.31 -1.31; Si -1.31 -1.31 1.31; Ni -2.74 0.00 0.00; Ni 0.00 -2.74 0.00; Ni 0.00 0.00 2.74; Ni 0.00 0.00 -2.74; Ni 0.00 2.74 0.00; Ni 2.74 0.00 0.00"}, "other low forms": [{"static energy over that form, eV": {"r²SCAN+rVV10": 0.22, "PBEsol": 0.33, "RPBE": 0.04}, "in r²SCAN": {"form": "The guest lies 1.39 Å from the nearest site, which is one of Si.", "guest's nearest atoms' distances, Å": {"Ni": [1.58], "Si": [1.64, 1.64]}, "guest's Bader charge, e": -0.67, "guest's Bader volume, Å³": 4.9, "quanta of the guest's vibrations, meV": [43, 164, 183], "relaxation volume, Å³": 8.1, "strain energy of the fixed cell, eV": 0.01, "atoms around the guest (x y z from it, Å)": "Ni 1.12 0.00 -1.11; Si -0.31 -1.58 0.31; Si -0.31 1.58 0.31; Ni -1.61 0.00 1.61; Si 2.46 -1.36 0.25; Si -0.25 -1.36 -2.46; Si 2.46 1.36 0.25; Si -0.25 1.36 -2.46; Si -0.24 1.35 2.94; Si -2.94 1.35 0.24; Si -0.24 -1.35 2.94; Si -2.94 -1.35 0.24; Ni -1.61 -2.74 -1.12; Ni 1.12 -2.74 1.61; Ni 1.12 2.74 1.61; Ni -1.61 2.74 -1.12"}}, {"static energy over that form, eV": {"r²SCAN+rVV10": 0.24, "RPBE": 0.07}, "in r²SCAN": {"form": "The guest lies 1.57 Å from the nearest site, which is one of Ni.", "guest's nearest atoms' distances, Å": {"Ni": [1.48]}, "guest's Bader charge, e": -0.3, "guest's Bader volume, Å³": 3.9, "quanta of the guest's vibrations, meV": [40, 40, 232], "relaxation volume, Å³": 6.1, "strain energy of the fixed cell, eV": 0.01, "atoms around the guest (x y z from it, Å)": "Ni 0.00 0.00 1.48; Si -1.43 1.43 0.20; Si 1.43 -1.43 0.20; Si 1.43 1.43 0.20; Si -1.43 -1.43 0.20; Ni -2.72 0.00 -1.11; Ni 0.00 -2.72 -1.11; Ni 0.00 2.72 -1.11; Ni 2.72 0.00 -1.11; Si -1.35 -1.35 -2.45; Si 1.35 -1.35 -2.45; Si -1.35 1.35 -2.45; Si 1.35 1.35 -2.45; Si 1.35 1.35 2.88; Si -1.35 -1.35 2.88; Si -1.35 1.35 2.88; Si 1.35 -1.35 2.88"}}]}, "at the Ni vacancy": {"lone vacancy's formation energy, eV": {"r²SCAN": 2.5, "r²SCAN+rVV10": 2.49, "PBEsol": 2.39, "RPBE": 2.21}, "solution energy, with the making of the vacancy, eV": {"from H₂ gas": {"static": {"r²SCAN": 3.5, "r²SCAN+rVV10": 3.47, "PBEsol": 3.17, "RPBE": 3.2}, "with zero-point energies": {"r²SCAN": 3.53, "r²SCAN+rVV10": 3.5, "PBEsol": 3.2, "RPBE": 3.23}}}, "binding energy, eV": {"static": {"r²SCAN": 0.73, "r²SCAN+rVV10": 0.68, "PBEsol": 0.5, "RPBE": 0.68}, "with zero-point energies": {"r²SCAN": 0.71, "r²SCAN+rVV10": 0.65, "PBEsol": 0.47, "RPBE": 0.65}}, "agreement": "r²SCAN, r²SCAN+rVV10, PBEsol and RPBE put the static binding energy from 0.50 to 0.73 eV, a spread of 32% of r²SCAN's value.", "log₁₀ of the vacancies per host atom that would trap half of the guests": {"100 °C": {"r²SCAN": -11.1, "r²SCAN+rVV10": -10.4, "PBEsol": -7.9, "RPBE": -10.0}, "400 °C": {"r²SCAN": -6.6, "r²SCAN+rVV10": -6.4, "PBEsol": -5.0, "RPBE": -5.6}, "800 °C": {"r²SCAN": -4.3, "r²SCAN+rVV10": -4.2, "PBEsol": -3.4, "RPBE": -3.6}}, "in r²SCAN": {"form": "The guest lies 1.05 Å from the nearest site, which is one of Ni. Site with no atom of its own within 0.7 Å: Ni (1.1 Å from the guest).", "guest's nearest atoms' distances, Å": {"Si": [1.62, 1.71]}, "guest's Bader charge, e": -0.68, "guest's Bader volume, Å³": 5.6, "quanta of the guest's vibrations, meV": [58, 111, 160], "relaxation volume, Å³": -1.0, "strain energy of the fixed cell, eV": 0.0, "atoms around the guest (x y z from it, Å)": "Si 0.65 1.33 0.65; Si 0.62 -1.47 0.62; Si 0.55 1.22 -2.08; Si -2.08 1.22 0.55; Si 0.55 -1.36 -2.06; Si -2.06 -1.36 0.55; Ni 1.98 -0.09 1.98; Si -2.00 1.21 -2.00; Si -2.00 -1.37 -2.00; Ni -0.76 2.59 1.93; Ni 1.93 2.59 -0.76; Ni 1.94 -2.76 -0.75; Ni -0.75 -2.76 1.94"}}, "at the Si vacancy": {"lone vacancy's formation energy, eV": {"r²SCAN+rVV10": 0.32, "PBEsol": 0.8, "RPBE": 0.68}, "solution energy, with the making of the vacancy, eV": {"from H₂ gas": {"static": {"r²SCAN": 0.75, "r²SCAN+rVV10": 0.79, "PBEsol": 1.06, "RPBE": 1.17}, "with zero-point energies": {"r²SCAN": 0.8, "r²SCAN+rVV10": 0.84, "PBEsol": 1.12, "RPBE": 1.22}}}, "binding energy, eV": {"static": {"r²SCAN": 1.23, "r²SCAN+rVV10": 1.19, "PBEsol": 1.01, "RPBE": 1.18}, "with zero-point energies": {"r²SCAN": 1.18, "r²SCAN+rVV10": 1.14, "PBEsol": 0.96, "RPBE": 1.13}}, "log₁₀ of the vacancies per host atom that would trap half of the guests": {"100 °C": {"r²SCAN": -17.5, "r²SCAN+rVV10": -17.0, "PBEsol": -14.5, "RPBE": -16.4}, "400 °C": {"r²SCAN": -10.1, "r²SCAN+rVV10": -9.9, "PBEsol": -8.6, "RPBE": -9.1}, "800 °C": {"r²SCAN": -6.4, "r²SCAN+rVV10": -6.4, "PBEsol": -5.7, "RPBE": -5.7}}, "in r²SCAN": {"form": "The guest lies 1.1 Å from the nearest site, which is one of Si. Site with no atom of its own within 0.7 Å: Si (1.1 Å from the guest).", "guest's nearest atoms' distances, Å": {"Ni": [1.57], "Si": [1.69]}, "guest's Bader charge, e": -0.38, "guest's Bader volume, Å³": 5.4, "quanta of the guest's vibrations, meV": [72, 122, 187], "relaxation volume, Å³": -6.7, "strain energy of the fixed cell, eV": 0.01, "atoms around the guest (x y z from it, Å)": "Ni -0.34 -1.08 -1.08; Si -1.64 0.30 0.30; Ni -0.37 1.68 1.68; Si 1.05 0.27 -2.36; Si 1.05 -2.36 0.27; Si -1.66 0.26 -2.44; Si -1.66 -2.44 0.26; Si 1.03 2.87 0.27; Si 1.03 0.27 2.87; Ni 2.43 -1.14 1.67; Ni 2.43 1.67 -1.14; Si -1.64 2.96 0.27; Si -1.64 0.27 2.96"}}}, "run_times": ["a perfect crystal, relaxed in r²SCAN in VASP, 4 runs (1 to 3 atoms): 63 to 167 s each on 32 vCPUs (AMD EPYC, Intel Xeon).", "a perfect crystal, relaxed in PBEsol in VASP, 3 runs (1 to 3 atoms): 35 to 43 s each on 32 vCPUs (AMD EPYC, Intel Xeon).", "a perfect crystal, relaxed in RPBE in VASP, 3 runs (1 to 3 atoms): 33 to 74 s each on 32 vCPUs (AMD EPYC, Intel Xeon).", "a perfect crystal, relaxed in r²SCAN+rVV10 in VASP, 3 runs (1 to 3 atoms): 77 to 194 s each on 32 vCPUs (AMD EPYC, Intel Xeon).", "a reference gas, relaxed in r²SCAN in VASP, with its vibrations (2 atoms): 197 s on 16 vCPUs (AMD EPYC).", "a reference gas, relaxed in PBEsol in VASP, with its vibrations (2 atoms): 195 s on 16 vCPUs (AMD EPYC).", "a reference gas, relaxed in RPBE in VASP, with its vibrations (2 atoms): 90 s on 16 vCPUs (AMD EPYC).", "a reference gas, relaxed in r²SCAN+rVV10 in VASP, with its vibrations (2 atoms): 550 s on 16 vCPUs (AMD EPYC).", "single points in r²SCAN and r²SCAN+rVV10 in VASP, with Bader charges by critic2, and r²SCAN's levels on the fine mesh, 10 runs (191 to 193 atoms): 6,162 to 13,581 s each on 32 vCPUs (AMD EPYC, Intel Xeon).", "a PBEsol single point in VASP, on the coarse mesh, 10 runs (191 to 193 atoms): 1,613 to 5,043 s each on 16 vCPUs (AMD EPYC, Intel Xeon).", "a RPBE single point in VASP, on the coarse mesh, 10 runs (191 to 193 atoms): 2,313 to 4,806 s each on 16 vCPUs (AMD EPYC).", "a search with a learned potential, with no result as it ran out of memory, 5 runs: 40 to 140 s each on 8 vCPUs (AMD EPYC, Intel Xeon).", "a search for forms and paths with the learned potential PET-MAD-S 1.6, which only proposes structures (193 atoms): 2,306 s on 32 vCPUs (Intel Xeon).", "a search for forms and paths with the learned potential PET-OMat-S 1.0, which only proposes structures (193 atoms): 1,015 s on 8 vCPUs (AMD EPYC).", "the choice of the next runs, with any further paths from the learned potential PET-MAD-S 1.6, 8 runs: 2 to 101 s each on 4 vCPUs (AMD EPYC, Intel Xeon).", "a r²SCAN single point in VASP, to screen a proposed structure, 26 runs (191 to 193 atoms): 1,485 to 4,619 s each on 16 vCPUs (AMD EPYC, Intel Xeon).", "a r²SCAN relaxation in VASP, with the guest's force constants, 11 runs (192 to 193 atoms): 3,433 to 13,554 s each on 32 vCPUs (AMD EPYC, Intel Xeon).", "a r²SCAN search for a saddle in VASP, with the guest's force constants and a descent to its ends, 4 runs (193 atoms): 4,850 to 7,956 s each on 32 vCPUs (AMD EPYC, Intel Xeon).", "PBEsol single points in VASP, with and without spin, 4 runs (192 to 193 atoms): 4,216 to 8,239 s each on 16 vCPUs (AMD EPYC).", "a search with a learned potential, with no result as it ran out of memory, 2 runs: 79 to 99 s each on 4 vCPUs (AMD EPYC).", "a search for single sites' forms with the learned potential PET-MAD-S 1.6, which only proposes structures, 2 runs (191 atoms): 343 to 388 s each on 16 vCPUs (Intel Xeon).", "a search for single sites' forms with the learned potential PET-OMat-S 1.0, which only proposes structures, 2 runs (191 atoms): 324 to 372 s each on 4 vCPUs (AMD EPYC).", "a r²SCAN relaxation in VASP, 2 runs (191 atoms): 2,583 to 3,665 s each on 32 vCPUs (AMD EPYC, Intel Xeon).", "a search for the guest's forms at a vacancy with the learned potential PET-MAD-S 1.6, which only proposes structures, 4 runs (192 atoms): 278 to 429 s each on 32 vCPUs (AMD EPYC, Intel Xeon).", "a search for the guest's forms at a vacancy with the learned potential PET-OMat-S 1.0, which only proposes structures, 2 runs (192 atoms): 251 to 447 s each on 8 vCPUs (AMD EPYC)."]}